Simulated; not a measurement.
{"material": "F-43m AgI(100) on Pnma Ca₂Si(100)", "family": "junctions of semiconductors and insulators", "design": {"substrate": "Ca2Si", "film": "AgI", "fit": 1}, "method": "One abrupt interface between two stoichiometric slabs in vacuum, at 0 K, with the film strained to the substrate. Indices are on the axes of each space group's standard setting. Each crystal was relaxed beforehand in r²SCAN+rVV10 in VASP. The learned potential PET-MAD ranked its faces and endings, and with D3 chose the arrangement, and but for magnetic metals and some other magnets set the film's thinning and inner displacements and each slab's far face, which DFT holds as they are. r²SCAN+rVV10 in our DFT code (PAW, 480 eV, dipole correction) relaxed up to 6 Å on each side of the interface, and the same atoms of each slab alone, for up to three pairs of endings. The values are those of the pair with the highest work of separation less the cost of its two cuts, which is the potential's less what the bare slabs gain in DFT. Band edges are those of the unstrained bulk crystals in HSE06, plus any spin–orbit shift from r²SCAN in VASP, lined up by the atoms' potentials in each slab's middle, and followed to the interface along any field there.", "check_against_measurements": {"summary": "The valence offsets were compared with published measurements on 103 pairs, whatever face was measured, and the conduction offsets on 40, many of them derived from measured gaps. They were 0.91 and 0.93 eV off (root mean square). Half of the valence offsets were within 0.38 eV, but 19 missed by over 1 eV, and the worst by 3.9 eV. Sorted afterwards, those with a face that is said to be made neutral by a partly filled plane, or with a warning of a field, did no better than predicting no change, and those with a gap of over 6 eV were about 1.2 eV off. The work and the dipole are unchecked. About a fifth of the library was added after this comparison: most of its magnets, ordered alloys and semimetals, every crystal of over 24 atoms, and those with Pr, Nd or a noble gas.", "properties": {"valence offset": {"bar": "missed, with a mean error in a change of 0.92 eV, against a bar of 0.35 and 1.76 for predicting no change", "least_change_taken_as_resolved": "0.95 eV"}, "conduction offset": {"bar": "missed, with a mean error in a change of 0.70 eV, against a bar of 0.35 and 1.42 for predicting no change", "least_change_taken_as_resolved": "0.95 eV"}}}, "known_limit": "Our DFT code often warns that a k-mesh, which is shifted off Γ, lacks the crystal's symmetry. For 107 bulk crystals with that warning, the HSE06 gaps were within 0.1 eV of VASP's. Its effect on the slabs is untested.", "warnings": ["Nothing tests how far the two crystals would react in time, or whether this interface could be grown. Other faces, endings or oxygen contents can give very different values."], "caution": "Some of these results are doubtful; see the notes after them.", "substrate": {"formula": "Ca2Si", "space_group": "Pnma", "lattice_lengths_A": [7.59, 4.809, 8.998], "face": "(100)", "cells_in_the_ending": 1, "outer_planes_before_relaxing": "Ca, Ca at 1.0 Å, Si₂ at 1.8 Å, Ca at 2.5 Å (the cut goes through a plane of Ca₂, and leaves it partly filled, with Ca)", "on_the_relaxed_bare_face": "each element's outermost atom lies at a depth of 0.0 Å for Ca and 1.1 Å for Si", "hse06_gap_eV": 0.68, "r2scan_rvv10_gap_without_spin_orbit_coupling_eV": 0.5, "spin_orbit_coupling_included": false, "bare_ionisation_energy_eV": 2.46, "bare_electron_affinity_eV": 1.78}, "film": {"formula": "AgI", "space_group": "F-43m", "lattice_lengths_A": [6.512, 6.512, 6.512], "face": "(100)", "cells_in_the_ending": 2, "outer_planes_before_relaxing": "I, Ag₂ at 1.6 Å", "on_the_relaxed_bare_face": "each element's outermost atom lies at a depth of 0.0 Å for Ag and 0.1 Å for I", "note": "The lattice lengths are the unstrained crystal's, and the bare levels the strained film's.", "hse06_gap_eV": 2.28, "r2scan_rvv10_gap_without_spin_orbit_coupling_eV": 1.75, "spin_orbit_coupling_included": true, "bare_ionisation_energy_eV": 6.91, "bare_electron_affinity_eV": 4.63}, "fit": "4 cells of AgI(100) on 2 of Ca₂Si(100), with [01-1] along [001], in 86.5 Å² and 120 atoms; the film is strained by +4.4% and −2.3% in the plane and −2.0% along its normal", "values": {"valence_offset_eV": -1.18, "conduction_offset_eV": 0.42, "work_of_separation_J_per_m2": 1.33, "shortest_distance_across_A": 2.51, "interface_dipole_eV": 3.27, "alignment": "straddling (type I), with the lower conduction edge in Ca₂Si and the higher valence edge in Ca₂Si"}, "standard_errors": {}, "definitions": {"valence_offset_eV": "The film's valence edge less the substrate's.", "conduction_offset_eV": "The film's conduction edge less the substrate's.", "work_of_separation_J_per_m2": "The energy to part the interface into two relaxed slabs, with the film still strained.", "shortest_distance_across_A": "The shortest distance between an atom of the substrate and one of the film.", "interface_dipole_eV": "How far joining raises the film's levels against the substrate's, from where a common vacuum level puts them."}, "search": ["the learned potential PET-MAD, with D3's dispersion, relaxed 32 placings of 2 pairs of endings, and has a work of separation of 1.38 J/m² for this one", "Ca₂Si ends, before relaxing and in one cell of its face, in Ca, Ca at 1.0 Å, Si₂ at 1.8 Å, Ca at 2.5 Å (the cut goes through a plane of Ca₂, and leaves it partly filled, with Ca)", "AgI(100) is made neutral by a partly filled outer plane, and ends, before relaxing and in 2 cells of its face, in I, Ag₂ at 1.6 Å"], "other_endings": ["in the same DFT with AgI ending in Ag, I₂ at 1.6 Å, which ranks 0.07 J/m² behind: valence offset −1.20 eV, conduction offset +0.40 eV, dipole +2.53 eV and work of separation 1.14 J/m², with a bare ionisation energy of 6.19 eV for AgI and Ag–Si nearest across (its joined cell's furthest atom, of Ag, moved 2.60 Å; less sure, for a field in a slab, next to no gap in the joined cell, a rearranged joined cell, a rearranged bare slab and the start of a reaction or of mixing)"], "bonding": "shortest distance across 2.51 Å (Ag–Si, the film's atom first); contacts within 1.17 times their covalent radii and 0.7 Å of both atoms' shortest: Ag–Si 4.6 per nm² at 2.51–2.68 Å, I–Si 1.2 per nm² at 2.77 Å, Ag–Ca 9.2 per nm² at 2.89–3.44 Å, I–Ca 12.7 per nm² at 3.07–3.60 Å", "structure": {"cell_A": [[0.0, 8.998, 0.0], [-9.618, 0.0, 0.0], [0.0, 0.0, 56.0]], "symbols": "Ca Ca Si Si Ca Ca Ca Ca Si Si Ca Ca Ca Ca Si Si Ca Ca Ca Ca Si Si Ca Ca Ca Ca Si Si Ca Ca Ca Ca Si Si Ca Ca Ca Ca Si Si Ca Ca Ca Ca Si Si Ca Ca Ca Ca Si Si Ca Ca Ca Ca Si Si Ca Ca Ca Ca Si Si Ca Ca Ca Ca Si Si Ca Ca I Ag Ag I I Ag Ag I I Ag Ag I I Ag Ag I I Ag Ag I I Ag Ag I I Ag Ag I I Ag Ag I I Ag Ag I I Ag Ag I I Ag Ag I I Ag Ag I", "substrate_atoms": 72, "positions_from_the_learned_potential_A": [[-3.61, 7.29, 7.33], [-3.61, 3.65, 7.81], [-1.2, 5.55, 8.45], [-3.61, 0.95, 8.86], [-1.2, 8.47, 9.5], [-1.2, 2.9, 10.39], [-3.6, 6.11, 10.75], [-3.61, 0.68, 11.83], [-1.2, 8.06, 12.49], [-3.61, 3.56, 12.54], [-1.2, 5.18, 13.24], [-1.2, 1.61, 14.26], [-3.61, 7.39, 14.55], [-3.61, 3.82, 15.58], [-1.2, 5.44, 16.28], [-3.61, 0.94, 16.33], [-1.2, 8.32, 17.03], [-1.2, 2.89, 18.06], [-3.61, 6.11, 18.35], [-3.61, 0.68, 19.38], [-1.2, 8.06, 20.08], [-3.61, 3.56, 20.12], [-1.2, 5.18, 20.83], [-1.2, 1.61, 21.85], [-3.61, 7.39, 22.14], [-3.61, 3.82, 23.17], [-1.2, 5.44, 23.87], [-3.63, 0.99, 24.05], [-1.23, 8.35, 24.48], [-1.35, 3.04, 25.82], [-3.49, 6.08, 26.08], [-3.57, 0.48, 27.32], [-1.03, 7.95, 27.37], [-3.68, 3.55, 27.94], [-1.55, 5.88, 29.5], [-0.96, 1.78, 29.47], [-8.42, 7.29, 7.33], [-8.42, 3.65, 7.81], [-6.01, 5.55, 8.45], [-8.42, 0.95, 8.86], [-6.01, 8.47, 9.5], [-6.01, 2.9, 10.39], [-8.41, 6.11, 10.75], [-8.42, 0.68, 11.83], [-6.01, 8.06, 12.49], [-8.42, 3.56, 12.54], [-6.01, 5.18, 13.24], [-6.01, 1.61, 14.26], [-8.42, 7.39, 14.55], [-8.42, 3.82, 15.58], [-6.01, 5.44, 16.28], [-8.42, 0.94, 16.33], [-6.01, 8.32, 17.03], [-6.01, 2.89, 18.06], [-8.42, 6.11, 18.35], [-8.42, 0.68, 19.38], [-6.01, 8.06, 20.08], [-8.42, 3.56, 20.12], [-6.01, 5.18, 20.83], [-6.01, 1.61, 21.85], [-8.42, 7.39, 22.14], [-8.42, 3.82, 23.17], [-6.01, 5.44, 23.87], [-8.39, 0.9, 23.64], [-5.98, 8.3, 24.61], [-5.85, 2.96, 25.67], [-8.53, 6.08, 25.94], [-8.49, 0.71, 26.51], [-6.18, 8.08, 27.57], [-8.35, 3.45, 27.24], [-6.19, 5.32, 28.75], [-6.43, 1.93, 29.14], [-8.21, 8.63, 48.67], [-3.34, 5.64, 46.42], [-3.34, 2.63, 46.42], [-0.94, 1.88, 45.14], [-0.94, 6.38, 45.14], [-0.93, 4.13, 43.38], [-0.96, 8.63, 43.38], [-8.16, 8.64, 41.91], [-3.35, 8.64, 41.91], [-8.16, 1.89, 40.19], [-3.35, 1.89, 40.19], [-0.94, 1.89, 38.72], [-0.94, 6.39, 38.72], [-0.94, 4.14, 37.0], [-0.94, 8.64, 37.0], [-8.16, 8.64, 35.53], [-3.35, 8.64, 35.53], [-8.01, 1.95, 33.91], [-3.52, 1.92, 33.68], [-0.86, 1.48, 32.63], [-0.78, 6.59, 32.55], [-6.08, 8.07, 30.13], [-8.51, 7.78, 28.67], [-3.18, 8.61, 30.35], [-3.4, 4.13, 48.67], [-8.14, 1.14, 46.42], [-8.15, 7.13, 46.42], [-5.75, 6.38, 45.14], [-5.75, 1.88, 45.14], [-5.74, 8.63, 43.38], [-5.76, 4.13, 43.38], [-3.35, 4.14, 41.91], [-8.16, 4.14, 41.91], [-3.35, 6.39, 40.19], [-8.16, 6.39, 40.19], [-5.75, 6.39, 38.72], [-5.75, 1.89, 38.72], [-5.75, 8.64, 37.0], [-5.75, 4.14, 37.0], [-3.35, 4.14, 35.53], [-8.16, 4.14, 35.53], [-3.38, 6.44, 33.75], [-7.83, 6.4, 33.84], [-5.66, 6.0, 32.11], [-5.9, 1.45, 32.19], [-2.11, 4.1, 32.54], [-3.64, 3.5, 30.38], [-8.48, 3.99, 30.59]], "relaxed_positions_A": [[-3.61, 7.29, 7.33], [-3.61, 3.65, 7.81], [-1.2, 5.55, 8.45], [-3.61, 0.95, 8.86], [-1.2, 8.47, 9.5], [-1.2, 2.9, 10.39], [-3.6, 6.11, 10.75], [-3.61, 0.68, 11.83], [-1.2, 8.06, 12.49], [-3.61, 3.56, 12.54], [-1.2, 5.18, 13.24], [-1.2, 1.61, 14.26], [-3.61, 7.39, 14.55], [-3.61, 3.82, 15.58], [-1.2, 5.44, 16.28], [-3.61, 0.94, 16.33], [-1.2, 8.32, 17.03], [-1.2, 2.89, 18.06], [-3.61, 6.11, 18.35], [-3.61, 0.68, 19.38], [-1.2, 8.06, 20.08], [-3.61, 3.56, 20.12], [-1.2, 5.18, 20.83], [-1.2, 1.61, 21.85], [-3.61, 7.39, 22.14], [-3.61, 3.82, 23.17], [-1.2, 5.44, 23.87], [-3.63, 0.98, 24.06], [-1.24, 8.33, 24.52], [-1.4, 2.98, 25.8], [-3.44, 6.0, 26.07], [-3.54, 0.39, 27.36], [-1.08, 7.76, 27.39], [-3.72, 3.45, 27.88], [-1.84, 5.99, 29.67], [-1.26, 2.04, 29.65], [-8.42, 7.29, 7.33], [-8.42, 3.65, 7.81], [-6.01, 5.55, 8.45], [-8.42, 0.95, 8.86], [-6.01, 8.47, 9.5], [-6.01, 2.9, 10.39], [-8.41, 6.11, 10.75], [-8.42, 0.68, 11.83], [-6.01, 8.06, 12.49], [-8.42, 3.56, 12.54], [-6.01, 5.18, 13.24], [-6.01, 1.61, 14.26], [-8.42, 7.39, 14.55], [-8.42, 3.82, 15.58], [-6.01, 5.44, 16.28], [-8.42, 0.94, 16.33], [-6.01, 8.32, 17.03], [-6.01, 2.89, 18.06], [-8.42, 6.11, 18.35], [-8.42, 0.68, 19.38], [-6.01, 8.06, 20.08], [-8.42, 3.56, 20.12], [-6.01, 5.18, 20.83], [-6.01, 1.61, 21.85], [-8.42, 7.39, 22.14], [-8.42, 3.82, 23.17], [-6.01, 5.44, 23.87], [-8.38, 0.95, 23.83], [-5.98, 8.27, 24.7], [-5.84, 2.84, 25.64], [-8.55, 6.05, 25.96], [-8.59, 0.59, 26.73], [-6.23, 8.06, 27.63], [-8.35, 3.38, 27.43], [-5.99, 5.3, 28.59], [-6.26, 1.85, 29.14], [-8.02, 8.71, 48.66], [-3.14, 5.72, 46.41], [-3.15, 2.71, 46.41], [-0.75, 1.97, 45.14], [-0.75, 6.46, 45.13], [-0.73, 4.21, 43.38], [-0.76, 8.71, 43.38], [-7.96, 8.72, 41.9], [-3.15, 8.72, 41.9], [-7.96, 1.97, 40.19], [-3.15, 1.97, 40.19], [-0.75, 1.97, 38.71], [-0.75, 6.47, 38.71], [-0.75, 4.22, 37.0], [-0.75, 8.72, 37.0], [-7.96, 8.72, 35.52], [-3.15, 8.72, 35.52], [-7.85, 2.05, 33.93], [-3.33, 2.03, 33.53], [-0.58, 1.47, 32.61], [-0.56, 6.61, 32.54], [-6.15, 7.96, 30.17], [-8.59, 7.56, 28.78], [-3.17, 8.71, 30.45], [-3.21, 4.21, 48.66], [-7.95, 1.22, 46.41], [-7.96, 7.21, 46.41], [-5.56, 6.46, 45.14], [-5.56, 1.96, 45.13], [-5.54, 8.71, 43.38], [-5.57, 4.21, 43.38], [-3.15, 4.22, 41.9], [-7.96, 4.22, 41.9], [-3.15, 6.47, 40.19], [-7.96, 6.47, 40.19], [-5.56, 6.47, 38.71], [-5.56, 1.97, 38.71], [-5.56, 8.72, 37.0], [-5.56, 4.22, 37.0], [-3.15, 4.22, 35.52], [-7.96, 4.22, 35.52], [-3.22, 6.49, 33.71], [-7.66, 6.51, 33.85], [-5.57, 5.95, 32.1], [-5.84, 1.54, 32.17], [-2.01, 4.14, 32.27], [-3.78, 3.66, 30.38], [-8.53, 4.2, 30.07]], "largest_force_eV_per_A": 0.037}, "notes_on_the_results": {"warnings": ["Ca₂Si's bare levels, and so the dipole, are those of its partly filled plane, and may be far from a real surface's. So may the line-up, where the crystals hardly bond.", "The slab of AgI carries a field, by which its levels are put 0.19 eV lower at the interface than in its middle. The values are less sure for that.", "AgI's bare levels, and so the dipole, are those of its partly filled plane, and may be far from a real surface's. So may the line-up, where the crystals hardly bond.", "The joined cell has rearranged, moving an atom of Ca in Ca₂Si by 1.6 Å and an atom of Ag in AgI by 2.8 Å, and another search could end elsewhere.", "The crystals have begun to react or mix, and the values include that. These atoms have lost at least half of their shortest bonds to their own crystal, and are bonded to the other: 1 Ag of AgI (from I to Si), 1 I of AgI (from Ag to Ca) and 1 I of AgI (from Ag to Si).", "Alone, the slab of AgI has rearranged, moving an atom of Ag by 4.7 Å. Its bare levels are that slab's, and the work is measured against it.", "In the joined cell, through much of the slab of AgI, some distances between neighbours have changed by about 0.7 Å beyond any strain, so it may no longer have the structure that is named."]}, "run_times": ["structure search with the learned potential PET-MAD and D3 (120 atoms): 290 s on 16 vCPUs (AMD EPYC).", "r²SCAN+rVV10 potentials and edges of a bulk crystal in our DFT code, 2 runs (2 to 12 atoms): 6 to 7 s each on 16 vCPUs (AMD EPYC).", "HSE06 band edges of a bulk crystal in our DFT code, 2 runs (2 to 12 atoms): 8 to 19 s each on 16 vCPUs (AMD EPYC, Intel Xeon).", "r²SCAN+rVV10 relaxation of a slab in our DFT code, 5 runs (48 to 120 atoms): 25 to 507 s each on 16 vCPUs (AMD EPYC, Intel Xeon).", "r²SCAN+rVV10 single point of a slab in our DFT code, 5 runs (48 to 120 atoms): 39 to 513 s each on 16 vCPUs (AMD EPYC, Intel Xeon)."]}